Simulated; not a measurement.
{"material": "amorphous Ge₃₁Si₁₁Sb₁₀S₄₈", "family": "chalcogenide glasses", "design": {"Ge": 31, "As": 0, "Sb": 10, "Si": 11, "Ga": 0, "chalcogens": {"S": 100}}, "nominal_atomic_percent": {"Ge": 31, "Si": 11, "Sb": 10, "S": 48.0}, "method": "One small cell of this glass, which a learned potential quenched from the melt. r²SCAN-D3 in the DFT code relaxed the atoms without spin, in a cell whose volume the potential had set, and HSE06 was run on the result. A gap lies between a cell's highest filled and lowest empty levels at Γ. The gap without tail states leaves about four orbitals per hundred atoms out of each band. The formation energy is from the elements' crystals, with no correction. The quench is many orders of magnitude faster than any real melt's, and the glass has no hydrogen or pores, so a deposited film may be denser or lighter. This composition may crystallise or unmix when it is really melted. In tests r²SCAN-D3 lowered the potential's resting cells by 20 to 75 meV/atom, so the potential's structures are approximate.", "check_against_measurements": "None of these values has been checked against measurements.", "atoms_in_the_cell": {"Ge": 25, "S": 39, "Sb": 8, "Si": 9}, "shows_crystalline_order": false, "formation_energy_ev_per_atom": -0.26, "r2scan_gap_ev": 0.636, "r2scan_gap_without_tail_states_ev": 1.535, "hse06_gap_ev": 0.927, "hse06_gap_without_tail_states_ev": 1.928, "relaxation": {"converged": true, "steps": 22, "energy_change_ev": -2.318, "largest_force_left_ev_per_angstrom": 0.022}, "structure_from_the_learned_potential": {"cubic_cell_side_angstrom": 12.938, "positions_angstrom": {"Ge": [[9.707, 7.893, 6.862], [2.36, 11.318, 5.011], [0.555, 7.033, 11.667], [3.229, 9.695, 1.364], [10.646, 10.05, 6.155], [6.768, 3.925, 5.225], [7.745, 3.013, 3.044], [8.309, 6.066, 5.702], [5.622, 0.046, 6.246], [0.409, 11.809, 8.213], [5.23, 2.609, 9.045], [3.011, 5.06, 4.44], [4.188, 10.739, 3.479], [8.718, 1.633, 9.62], [12.163, 0.333, 6.506], [5.274, 8.969, 4.803], [12.136, 7.143, 7.254], [8.396, 4.564, 1.045], [4.111, 7.669, 6.586], [2.782, 7.923, 12.445], [5.135, 2.508, 6.537], [1.909, 6.177, 2.452], [0.973, 8.969, 4.806], [5.247, 0.039, 3.716], [3.24, 2.851, 10.637]], "S": [[12.672, 7.039, 5.016], [2.189, 11.632, 0.824], [11.839, 8.314, 10.754], [6.503, 0.866, 9.657], [8.394, 6.895, 3.576], [5.884, 6.977, 7.801], [5.256, 5.193, 3.881], [8.805, 11.201, 2.553], [10.202, 4.745, 5.379], [12.486, 9.676, 7.452], [8.673, 2.491, 7.37], [2.279, 0.786, 10.722], [8.711, 8.49, 8.821], [4.599, 2.765, 12.543], [6.673, 1.071, 2.046], [9.65, 1.716, 3.277], [3.698, 1.597, 3.178], [0.82, 5.503, 9.98], [12.271, 2.447, 9.71], [6.565, 5.654, 0.112], [11.815, 10.59, 0.467], [1.461, 8.462, 2.473], [11.186, 4.4, 12.211], [2.544, 10.481, 10.606], [10.789, 7.32, 1.11], [8.933, 9.637, 12.276], [8.082, 2.906, 12.359], [4.361, 7.544, 10.837], [7.077, 9.764, 5.979], [3.173, 5.944, 0.626], [3.433, 12.31, 6.723], [6.265, 4.463, 9.861], [2.789, 5.875, 6.503], [0.056, 4.924, 2.058], [2.801, 8.868, 7.917], [5.782, 10.256, 9.18], [10.193, 5.124, 9.024], [11.904, 12.084, 10.002], [9.492, 0.213, 0.062]], "Sb": [[12.742, 2.802, 7.32], [11.801, 10.326, 3.822], [0.297, 12.786, 4.111], [9.641, 12.472, 6.517], [6.135, 7.359, 2.838], [9.598, 11.908, 9.316], [2.752, 2.47, 5.246], [3.763, 12.208, 11.933]], "Si": [[11.906, 4.462, 10.196], [9.752, 11.137, 0.607], [10.326, 3.831, 7.274], [3.948, 9.238, 9.656], [6.831, 8.878, 7.919], [8.695, 0.317, 2.033], [12.2, 5.904, 0.385], [6.273, 3.894, 11.907], [10.908, 8.846, 12.554]]}}, "structure_relaxed_by_dft": {"cubic_cell_side_angstrom": 12.938, "positions_angstrom": {"Ge": [[9.699, 7.96, 6.821], [2.209, 11.329, 5.055], [0.82, 7.179, 11.683], [2.825, 9.683, 1.568], [10.294, 10.305, 6.076], [6.763, 3.914, 5.016], [7.81, 2.822, 2.824], [8.277, 6.024, 5.57], [5.784, 12.871, 6.281], [0.325, 12.198, 8.398], [4.824, 2.713, 8.978], [3.178, 4.904, 4.349], [4.065, 10.629, 3.521], [8.336, 1.659, 9.585], [12.002, 0.386, 6.549], [5.174, 8.767, 4.751], [12.146, 7.487, 7.769], [8.9, 4.27, 0.664], [4.098, 7.633, 6.691], [3.009, 8.08, 12.552], [5.262, 2.458, 6.436], [2.1, 6.26, 2.478], [0.509, 9.49, 5.548], [5.1, 0.0, 3.83], [3.12, 3.042, 11.015]], "S": [[0.39, 7.254, 5.793], [1.784, 11.533, 0.912], [12.064, 8.431, 10.828], [6.242, 0.943, 9.508], [8.425, 6.766, 3.385], [5.9, 7.121, 7.899], [5.309, 4.904, 3.409], [8.35, 10.779, 2.472], [10.234, 4.816, 5.493], [12.262, 10.097, 7.515], [8.436, 3.057, 7.74], [2.033, 1.017, 11.448], [8.69, 8.74, 8.73], [4.866, 2.737, 12.56], [6.398, 0.887, 2.034], [9.439, 1.176, 3.279], [3.362, 1.284, 3.156], [1.287, 5.902, 9.897], [0.418, 2.709, 9.114], [7.072, 5.493, 12.935], [11.43, 10.44, 0.524], [1.241, 8.348, 2.55], [12.127, 3.948, 12.022], [2.561, 10.575, 10.65], [10.825, 6.86, 0.808], [8.75, 9.091, 12.259], [8.286, 2.788, 11.704], [4.677, 7.888, 11.076], [6.982, 9.669, 5.806], [3.518, 6.152, 0.751], [3.382, 12.451, 6.63], [5.968, 4.568, 9.762], [3.286, 5.588, 6.476], [0.368, 4.896, 2.056], [2.743, 8.738, 8.094], [5.731, 10.484, 9.019], [10.784, 5.213, 9.104], [11.753, 12.404, 10.114], [8.913, 12.718, 12.881]], "Sb": [[12.634, 2.966, 6.755], [11.638, 10.299, 3.808], [0.082, 12.779, 4.116], [9.382, 12.742, 6.623], [6.16, 7.201, 2.69], [9.461, 12.149, 9.437], [2.82, 2.365, 5.269], [3.517, 12.28, 12.237]], "Si": [[12.621, 4.476, 9.999], [9.339, 10.732, 0.539], [10.363, 3.899, 7.41], [4.022, 9.386, 9.693], [6.791, 9.025, 7.856], [8.323, 12.867, 2.009], [12.556, 5.711, 0.233], [6.399, 3.877, 11.692], [10.837, 8.623, 12.53]]}}, "run_times": ["a learned potential's quench at 0.5 K/ps in LAMMPS, 4 melts to a run, 4 runs (400 atoms): 6,923 to 10,221 s each on 4 vCPUs (AMD EPYC).", "a learned potential's quench of 6 small cells in LAMMPS (81 atoms): 407 s on 4 vCPUs (AMD EPYC).", "r²SCAN-D3 relaxation, 6 runs (80 to 81 atoms): 52 to 307 s each on 16 vCPUs (AMD EPYC, Intel Xeon).", "r²SCAN-D3 single point, 6 runs (80 to 81 atoms): 10 to 23 s each on 16 vCPUs (Intel Xeon).", "HSE06 single point, 6 runs (80 to 81 atoms): 16 to 53 s each on 16 vCPUs (AMD EPYC, Intel Xeon)."]}